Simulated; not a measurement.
{"material": "amorphous Al₄₂La₄₀Si₁₈ oxide", "family": "silicate, aluminate and oxynitride glasses", "design": {"Al": 42, "Mg": 0, "Sr": 0, "La": 40, "Y": 0, "Sc": 0, "Ta": 0, "Ti": 0, "nitrogen": 0}, "nominal_atomic_percent": {"Al": 16.22, "La": 15.44, "Si": 6.95, "O": 61.39}, "method": "One small cell of this glass, which a learned potential quenched from the melt. r²SCAN in the DFT code relaxed the atoms without spin, in a cell whose volume the potential had set, and HSE06 was run on the result. A gap lies between a cell's highest filled and lowest empty levels at Γ, so tail and defect states count. The formation energy is from the elements' crystals and O₂ and N₂ molecules, with no correction. The quench is many orders of magnitude faster than any real melt's, and the glass has no hydrogen or pores, so a deposited film may be denser or lighter. This composition may crystallise or unmix when it is really melted.", "check_against_measurements": "None of these values has been checked against measurements.", "atoms_in_the_cell": {"Al": 13, "La": 11, "O": 48, "Si": 6}, "shows_crystalline_order": false, "formation_energy_ev_per_atom": -3.323, "r2scan_gap_ev": 4.327, "hse06_gap_ev": 5.434, "relaxation": {"converged": true, "steps": 9, "energy_change_ev": -0.096, "largest_force_left_ev_per_angstrom": 0.018}, "structure_from_the_learned_potential": {"cubic_cell_side_angstrom": 10.309, "positions_angstrom": {"Al": [[10.251, 7.926, 7.009], [1.066, 3.962, 6.755], [2.47, 1.065, 5.449], [4.092, 1.051, 2.533], [4.732, 7.167, 3.57], [8.444, 3.089, 4.836], [6.48, 9.273, 2.682], [6.406, 3.224, 7.463], [1.1, 1.595, 1.902], [0.982, 4.609, 2.56], [9.921, 0.548, 6.331], [8.585, 5.121, 6.757], [6.403, 5.05, 5.001]], "La": [[5.787, 0.239, 9.691], [7.694, 4.948, 1.966], [3.424, 3.81, 4.1], [2.403, 1.712, 8.721], [6.441, 0.264, 5.902], [6.783, 7.131, 8.248], [9.801, 9.046, 3.857], [2.019, 8.848, 0.747], [9.131, 2.321, 9.297], [3.253, 8.444, 7.451], [0.331, 5.951, 9.607]], "O": [[2.508, 0.534, 1.988], [7.643, 0.127, 3.329], [7.703, 8.116, 2.064], [1.09, 8.109, 8.306], [2.541, 6.601, 10.25], [8.373, 2.632, 3.045], [7.146, 6.054, 6.253], [5.704, 8.549, 4.05], [9.985, 8.243, 0.654], [10.007, 0.633, 2.453], [5.778, 9.108, 7.509], [3.794, 1.314, 4.269], [3.28, 0.351, 6.816], [4.122, 7.241, 1.871], [4.589, 2.763, 2.207], [8.639, 1.44, 5.551], [0.127, 1.105, 7.876], [3.413, 9.789, 9.445], [4.542, 6.448, 7.913], [2.431, 5.13, 6.993], [1.295, 5.406, 4.132], [7.512, 8.877, 9.812], [4.755, 3.759, 7.871], [8.163, 6.466, 0.016], [8.008, 1.084, 0.791], [9.177, 9.199, 6.364], [6.716, 1.557, 7.929], [6.656, 3.415, 0.588], [9.389, 6.48, 7.537], [0.626, 3.844, 8.477], [0.86, 7.596, 5.54], [3.319, 7.152, 4.643], [9.735, 3.987, 5.991], [4.625, 4.908, 0.475], [8.04, 4.784, 4.238], [1.305, 7.855, 3.02], [4.691, 4.988, 5.684], [0.928, 0.244, 5.145], [5.628, 5.632, 3.482], [5.293, 10.262, 1.848], [2.063, 2.708, 6.011], [0.845, 1.812, 0.195], [7.787, 4.172, 8.06], [4.36, 2.22, 10.065], [10.039, 4.921, 1.429], [6.695, 3.253, 5.657], [2.617, 5.019, 2.015], [1.33, 2.952, 2.954]], "Si": [[1.746, 6.966, 4.321], [4.056, 5.074, 7.189], [3.52, 5.952, 1.054], [8.445, 1.191, 2.325], [8.387, 8.012, 0.559], [5.057, 3.325, 0.71]]}}, "structure_relaxed_by_dft": {"cubic_cell_side_angstrom": 10.309, "positions_angstrom": {"Al": [[10.272, 7.928, 7.018], [1.081, 3.971, 6.742], [2.505, 1.077, 5.433], [4.09, 1.069, 2.526], [4.728, 7.143, 3.54], [8.45, 3.099, 4.839], [6.456, 9.274, 2.702], [6.44, 3.26, 7.5], [1.119, 1.572, 1.903], [0.952, 4.59, 2.555], [9.951, 0.55, 6.319], [8.616, 5.12, 6.799], [6.436, 5.059, 5.003]], "La": [[5.775, 0.254, 9.709], [7.651, 4.923, 1.948], [3.439, 3.865, 4.087], [2.415, 1.748, 8.678], [6.399, 0.308, 5.94], [6.785, 7.115, 8.273], [9.822, 9.03, 3.86], [1.936, 8.897, 0.665], [9.147, 2.267, 9.296], [3.255, 8.467, 7.44], [0.306, 5.937, 9.623]], "O": [[2.515, 0.5, 2.002], [7.643, 0.104, 3.355], [7.634, 8.082, 2.072], [1.088, 8.143, 8.328], [2.515, 6.647, 10.249], [8.359, 2.621, 3.058], [7.19, 6.048, 6.262], [5.658, 8.545, 4.056], [9.924, 8.269, 0.685], [10.016, 0.631, 2.487], [5.796, 9.143, 7.529], [3.823, 1.365, 4.261], [3.366, 0.38, 6.78], [4.16, 7.247, 1.839], [4.56, 2.796, 2.188], [8.658, 1.448, 5.566], [0.163, 1.076, 7.87], [3.402, 9.787, 9.419], [4.555, 6.474, 7.89], [2.461, 5.122, 6.992], [1.241, 5.352, 4.16], [7.445, 8.865, 9.85], [4.792, 3.798, 7.885], [8.147, 6.468, 0.013], [8.029, 1.07, 0.814], [9.214, 9.195, 6.344], [6.72, 1.579, 7.953], [6.615, 3.386, 0.53], [9.408, 6.494, 7.57], [0.65, 3.843, 8.474], [0.89, 7.577, 5.546], [3.298, 7.049, 4.573], [9.739, 3.999, 5.999], [4.579, 4.92, 0.465], [8.052, 4.789, 4.203], [1.242, 7.778, 3.006], [4.724, 4.996, 5.681], [0.973, 0.234, 5.159], [5.642, 5.617, 3.472], [5.303, 10.285, 1.85], [2.076, 2.701, 6.019], [0.863, 1.744, 0.188], [7.841, 4.174, 8.104], [4.312, 2.215, 10.054], [10.017, 4.871, 1.402], [6.737, 3.285, 5.695], [2.582, 5.081, 2.032], [1.348, 2.94, 2.936]], "Si": [[1.715, 6.911, 4.304], [4.083, 5.09, 7.178], [3.49, 5.984, 1.047], [8.446, 1.173, 2.353], [8.339, 8.004, 0.583], [5.02, 3.334, 0.675]]}}, "run_times": ["a learned potential's quench at 7 K/ps in LAMMPS, 4 melts to a run, 4 runs (399 to 401 atoms): 3,274 to 3,332 s each on 4 vCPUs (AMD EPYC).", "a learned potential's quench of 6 small cells in LAMMPS (80 atoms): 179 s on 4 vCPUs (AMD EPYC).", "r²SCAN relaxation, 6 runs (78 to 80 atoms): 21 to 106 s each on 16 vCPUs (AMD EPYC, Intel Xeon).", "r²SCAN single point, 6 runs (78 to 80 atoms): 8 to 23 s each on 16 vCPUs (Intel Xeon).", "HSE06 single point, 6 runs (78 to 80 atoms): 14 to 28 s each on 16 vCPUs (AMD EPYC, Intel Xeon)."]}